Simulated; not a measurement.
{"series": "Nb clusters on Al(111)", "what_changes": "the number of atoms", "about": "These values are gathered from the members' own records, and the series may have further members that aren't given here. A pair of members is compared in the methods that have both. The methods disagree on it if two put it in opposite orders, each by more than any stated margin, and it's otherwise too close to tell if one is within that margin. Signs are counted likewise. A percentage is null where the mean size is within the margin. Agreement between methods doesn't show that they're right.", "quantities": [{"quantity": "binding of the last atom, against a lone adatom, in eV", "methods_and_checks": ["Slab DFT in our DFT code, on the lowest flat and heaped clusters that a search with learned potentials and DFT found. Each semilocal method relaxed those, and any hybrid's or VASP's values are single points. A positive binding is a gain. One that breaks or much stretches a bond of the slab counts as reacted, and is used only where no other was found, or where most clusters react. A cluster is heaped if an atom sits on top of others, or stands over 1.2 Å above one and clearly further from the slab, so an upright one counts. Any other is called flat, and can be tilted, puckered or even three-dimensional. Either may be a saddle. This method missed our own marks against measurements. In r²SCAN+rVV10, dimers' binding on metals had a median error of 47% (0.09 eV; always guessing the measured median gives 34%), too strong in 6 of 14, with the right sign in 10 of 11 changes over 0.1 eV. Lone atoms' binding, nearly all on metals, had a median error of 26% (0.53 eV; always guessing the measured median gives 15%), too strong in 21 of 26, with the right sign in 48 of 62 changes over 0.1 eV. Whether the flat cluster of six is the lower gave the observed wetting in 50 of 59 pairs, and wrongly said 'wets' in 9 and 'does not wet' in 0, while guessing that metals alone are wetted gets 50. No nitride, silica or passivated face was among these. The search can miss a form's lowest cluster, and the slab, its mesh or a sheet's cell can be too small. A search of twice the effort from another seed, on 25 random pairs whose surface mostly stays intact, ended over 0.1 eV lower for 8 of 129 structures and as much higher for 1 (by at most 1.2 eV, or 11% of that one's binding against free atoms). It found 6 forms that the first hadn't, and missed 3. With a denser mesh (and a metal one layer thicker) or a wider sheet, the binding per atom of 12 clusters of four against free atoms moved by at most 0.09 eV (2%). Heaped less flat moved by at most 0.11 eV (10% of its mean size), but for one case whose new search missed the lowest heap, by 2.0 eV."], "members": [{"member": "2 atoms", "note": "Its own record lists doubts.", "r²SCAN+rVV10": 2.09, "PBEsol": 2.42}, {"member": "3 atoms", "note": "Its own record lists doubts.", "r²SCAN+rVV10": 2.13, "PBEsol": 2.18}, {"member": "4 atoms", "note": "A reacted structure lies 2.3 eV lower in r²SCAN+rVV10. Its own record lists doubts.", "r²SCAN+rVV10": 1.6, "RPBE": 1.44, "PBEsol": 1.73}, {"member": "5 atoms", "note": "A reacted structure lies 2.2 eV lower in r²SCAN+rVV10. Its own record lists doubts.", "r²SCAN+rVV10": 1.86, "RPBE": 1.69, "PBEsol": 1.93}, {"member": "6 atoms", "note": "A reacted structure lies 3.9 eV lower in r²SCAN+rVV10. Its own record lists doubts.", "r²SCAN+rVV10": 1.86, "RPBE": 1.73, "PBEsol": 1.99}], "agreement": {"margin": 0.05, "all methods": {"on_each_member's_sign": {"agree": 5, "disagree": 0}, "on_each_pair's_order": {"agree": 8, "disagree": 0, "too_close_to_tell": 2}}, "PBEsol against r²SCAN+rVV10": {"on_each_member's_sign": {"agree": 5, "disagree": 0}, "on_each_pair's_order": {"agree": 8, "disagree": 0, "too_close_to_tell": 2}, "mean_difference": 0.142, "mean_absolute_difference_as_percent_of_the_mean_size": 7.4, "mean_absolute_difference_in_changes_between_members_as_percent_of_their_mean_size": 48.1}, "RPBE against r²SCAN+rVV10": {"on_each_member's_sign": {"agree": 3, "disagree": 0}, "on_each_pair's_order": {"agree": 2, "disagree": 0, "too_close_to_tell": 1}, "mean_difference": -0.153, "mean_absolute_difference_as_percent_of_the_mean_size": 8.6, "mean_absolute_difference_in_changes_between_members_as_percent_of_their_mean_size": 15.4}}}, {"quantity": "energy per atom over the bulk metal, in eV", "methods_and_checks": ["Slab DFT in our DFT code, on the lowest flat and heaped clusters that a search with learned potentials and DFT found. Each semilocal method relaxed those, and any hybrid's or VASP's values are single points. A positive binding is a gain. One that breaks or much stretches a bond of the slab counts as reacted, and is used only where no other was found, or where most clusters react. A cluster is heaped if an atom sits on top of others, or stands over 1.2 Å above one and clearly further from the slab, so an upright one counts. Any other is called flat, and can be tilted, puckered or even three-dimensional. Either may be a saddle. This method missed our own marks against measurements. In r²SCAN+rVV10, dimers' binding on metals had a median error of 47% (0.09 eV; always guessing the measured median gives 34%), too strong in 6 of 14, with the right sign in 10 of 11 changes over 0.1 eV. Lone atoms' binding, nearly all on metals, had a median error of 26% (0.53 eV; always guessing the measured median gives 15%), too strong in 21 of 26, with the right sign in 48 of 62 changes over 0.1 eV. Whether the flat cluster of six is the lower gave the observed wetting in 50 of 59 pairs, and wrongly said 'wets' in 9 and 'does not wet' in 0, while guessing that metals alone are wetted gets 50. No nitride, silica or passivated face was among these. The search can miss a form's lowest cluster, and the slab, its mesh or a sheet's cell can be too small. A search of twice the effort from another seed, on 25 random pairs whose surface mostly stays intact, ended over 0.1 eV lower for 8 of 129 structures and as much higher for 1 (by at most 1.2 eV, or 11% of that one's binding against free atoms). It found 6 forms that the first hadn't, and missed 3. With a denser mesh (and a metal one layer thicker) or a wider sheet, the binding per atom of 12 clusters of four against free atoms moved by at most 0.09 eV (2%). Heaped less flat moved by at most 0.11 eV (10% of its mean size), but for one case whose new search missed the lowest heap, by 2.0 eV."], "members": [{"member": "2 atoms", "note": "Its own record lists doubts.", "r²SCAN+rVV10": 2.06, "PBEsol": 1.98}, {"member": "3 atoms", "note": "Its own record lists doubts.", "r²SCAN+rVV10": 1.7, "RPBE": 1.4, "PBEsol": 1.65}, {"member": "4 atoms", "note": "A reacted structure lies 2.3 eV lower in r²SCAN+rVV10. Its own record lists doubts.", "r²SCAN+rVV10": 1.65, "RPBE": 1.39, "PBEsol": 1.6}, {"member": "5 atoms", "note": "A reacted structure lies 2.2 eV lower in r²SCAN+rVV10. Its own record lists doubts.", "r²SCAN+rVV10": 1.57, "RPBE": 1.33, "PBEsol": 1.53}, {"member": "6 atoms", "note": "A reacted structure lies 3.9 eV lower in r²SCAN+rVV10. Its own record lists doubts.", "r²SCAN+rVV10": 1.52, "RPBE": 1.28, "PBEsol": 1.48}], "agreement": {"margin": 0.04, "all methods": {"on_each_member's_sign": {"agree": 5, "disagree": 0}, "on_each_pair's_order": {"agree": 9, "disagree": 0, "too_close_to_tell": 1}}, "PBEsol against r²SCAN+rVV10": {"on_each_member's_sign": {"agree": 5, "disagree": 0}, "on_each_pair's_order": {"agree": 10, "disagree": 0}, "mean_difference": -0.052, "mean_absolute_difference_as_percent_of_the_mean_size": 3.1, "mean_absolute_difference_in_changes_between_members_as_percent_of_their_mean_size": 7.4}, "RPBE against r²SCAN+rVV10": {"on_each_member's_sign": {"agree": 4, "disagree": 0}, "on_each_pair's_order": {"agree": 5, "disagree": 0, "too_close_to_tell": 1}, "mean_difference": -0.26, "mean_absolute_difference_as_percent_of_the_mean_size": 16.1, "mean_absolute_difference_in_changes_between_members_as_percent_of_their_mean_size": 32.3}}}, {"quantity": "heaped less flat, for the whole cluster (positive if flat is lower), in eV", "methods_and_checks": ["Slab DFT in our DFT code, on the lowest flat and heaped clusters that a search with learned potentials and DFT found. Each semilocal method relaxed those, and any hybrid's or VASP's values are single points. A positive binding is a gain. One that breaks or much stretches a bond of the slab counts as reacted, and is used only where no other was found, or where most clusters react. A cluster is heaped if an atom sits on top of others, or stands over 1.2 Å above one and clearly further from the slab, so an upright one counts. Any other is called flat, and can be tilted, puckered or even three-dimensional. Either may be a saddle. This method missed our own marks against measurements. In r²SCAN+rVV10, dimers' binding on metals had a median error of 47% (0.09 eV; always guessing the measured median gives 34%), too strong in 6 of 14, with the right sign in 10 of 11 changes over 0.1 eV. Lone atoms' binding, nearly all on metals, had a median error of 26% (0.53 eV; always guessing the measured median gives 15%), too strong in 21 of 26, with the right sign in 48 of 62 changes over 0.1 eV. Whether the flat cluster of six is the lower gave the observed wetting in 50 of 59 pairs, and wrongly said 'wets' in 9 and 'does not wet' in 0, while guessing that metals alone are wetted gets 50. No nitride, silica or passivated face was among these. The search can miss a form's lowest cluster, and the slab, its mesh or a sheet's cell can be too small. A search of twice the effort from another seed, on 25 random pairs whose surface mostly stays intact, ended over 0.1 eV lower for 8 of 129 structures and as much higher for 1 (by at most 1.2 eV, or 11% of that one's binding against free atoms). It found 6 forms that the first hadn't, and missed 3. With a denser mesh (and a metal one layer thicker) or a wider sheet, the binding per atom of 12 clusters of four against free atoms moved by at most 0.09 eV (2%). Heaped less flat moved by at most 0.11 eV (10% of its mean size), but for one case whose new search missed the lowest heap, by 2.0 eV."], "members": [{"member": "4 atoms", "note": "A reacted structure lies 2.3 eV lower in r²SCAN+rVV10. Its own record lists doubts.", "r²SCAN+rVV10": 0.88, "RPBE": 0.78, "PBEsol": 0.93, "r²SCAN+rVV10 in VASP": 0.89}, {"member": "5 atoms", "note": "A reacted structure lies 2.2 eV lower in r²SCAN+rVV10. Its own record lists doubts.", "r²SCAN+rVV10": 0.33, "RPBE": 0.19, "PBEsol": 0.27}, {"member": "6 atoms", "note": "A reacted structure lies 3.9 eV lower in r²SCAN+rVV10. Its own record lists doubts.", "r²SCAN+rVV10": 0.26, "RPBE": 0.11, "PBEsol": 0.24}], "agreement": {"margin": 0.05, "all methods": {"on_each_member's_sign": {"agree": 3, "disagree": 0}, "on_each_pair's_order": {"agree": 2, "disagree": 0, "too_close_to_tell": 1}}, "RPBE against r²SCAN+rVV10": {"on_each_member's_sign": {"agree": 3, "disagree": 0}, "on_each_pair's_order": {"agree": 3, "disagree": 0}, "mean_difference": -0.13, "mean_absolute_difference_as_percent_of_the_mean_size": 26.5, "mean_absolute_difference_in_changes_between_members_as_percent_of_their_mean_size": 8.1}, "PBEsol against r²SCAN+rVV10": {"on_each_member's_sign": {"agree": 3, "disagree": 0}, "on_each_pair's_order": {"agree": 2, "disagree": 0, "too_close_to_tell": 1}, "mean_difference": -0.01, "mean_absolute_difference_as_percent_of_the_mean_size": 8.8, "mean_absolute_difference_in_changes_between_members_as_percent_of_their_mean_size": 17.7}}}]}